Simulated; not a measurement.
{"step": "Ti(CH3CH(CH3)OH)(NH)* → Ti(NH)* + CH3CH(CH3)OH*", "face": "TiN(100)", "method": "r²SCAN+rVV10 single points in two plane-wave PAW programs, our DFT code and VASP 6.6.1 (at 600 eV, mostly on its GW or hard potentials, with real-space projectors and from a rough start in RPBE), on a saddle and the minima on its two sides, as rev-vdW-DF2 made them from a learned potential's path. They share the slab of 96 atoms, the k-mesh and the smearing. Both values are without spin, so that they can be compared. rev-vdW-DF2 found no moment at the saddle, though r²SCAN may have a lower, magnetic state. The minima needn't be the lowest states of the reactants and products, and a star marks what is adsorbed. This tests the programs, and says nothing of the functional's own error.", "bonded": {"before": "Ti to 1 N and 4 Ti; N to 1 Ti", "top": "Ti to 1 N and 4 Ti; N to 1 Ti", "after": "Ti to 1 N and 4 Ti; O to 1 Ti; N to 1 Ti"}, "top_above_the_minimum_before_it_eV": {"our DFT code": 0.822}, "top_above_the_minimum_after_it_eV": {"our DFT code": 0.258}, "failures": ["VASP, top: Its self-consistent calculation didn't converge in its time."], "run_times": ["r²SCAN+rVV10 single point on a slab in our DFT code, with a search for lower electronic states, 3 runs (111 atoms): 250 to 555 s each on 16 vCPUs (Intel Xeon)."]}